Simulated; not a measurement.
{"formula": "Sr4RhNbO8", "space_group": "Cmmm", "property": "orbital make-up of the electronic states", "method": {"name": "r²SCAN, with Löwdin's projections of the states", "program": "our DFT code", "known_error": "In our tests on 61 crystals, our DFT code and VASP agreed within 0.05 eV on a centre and 1 point on a share nine times in ten, but another choice of orbitals often changes a share by 10 to 60% of itself, and typically moves a centre by 0.1 eV, or by 0.3 for an early metal's d and 0.7 for a metal's p."}, "notes": ["Our DFT code projects the states on free atoms' orbitals, made orthogonal by Löwdin's method, and our own script averages over energy, so counts and shares are approximate.", "A shell's centre is the mean energy of the middle 80% of its filled states, over all its element's atoms, and its marks are the means around their 10% and 90% points. Its count includes its share of the bonds, so a formally empty shell has one too.", "What a shell has below the lowest energy that is counted, as in the 2s bands of N, O and F, is left out, so its count can be short.", "Energies are from the valence-band top, and states are counted down to −12 eV. A shell may have gaps between its marks, so its centre is a mean and needn't be a level. Weight in a distant band can pull a mark far out, and the centre too.", "The shares of the highest filled and the lowest empty state are means over any states that are degenerate with them. Those within 0.3 eV can differ, since a flatter band nearby can outweigh that state.", "The rest of the states lies in shells that aren't named, such as most elements' outer s, or in no orbital, as between the atoms. Most metals' empty p shells aren't projected on, so their neighbours' counts and shares take in part of that weight.", "The empty d shell of Sr is projected on for the shares, and not for the counts.", "The d shell of Sr is wide enough to take in part of the neighbours' states, so its weight in the filled states can be too high.", "The remaining notes are on the crystal's structure and ground state.", "In our tests on compounds of Rh, Ir, Pd, Pt or Au with oxygen or a halogen, the gap in r²SCAN was typically 30 to 50% narrower than HSE06's, which may itself be too wide."], "values": {"filled_shells": {"Rh 4d": {"electrons_per_atom": 7.2, "centre_eV": -2.54, "lower_mark_eV": -6.1, "upper_mark_eV": -0.3}, "Nb 4d": {"electrons_per_atom": 2.7, "centre_eV": -5.2, "lower_mark_eV": -6.8, "upper_mark_eV": -2.8}, "O 2p": {"electrons_per_atom": 5.1, "centre_eV": -3.41, "lower_mark_eV": -5.8, "upper_mark_eV": -1.6}}, "shares_within_0.3_eV_of_the_valence_band_top_percent": {"Rh 4d": 56, "O 2p": 38, "Sr 4d": 3, "Nb 4d": 1, "the rest": 1}, "shares_within_0.3_eV_of_the_conduction_band_bottom_percent": {"Rh 4d": 59, "Nb 4d": 15, "O 2p": 11, "Sr 4d": 1, "the rest": 14}, "shares_of_the_highest_filled_state_percent": {"Rh 4d": 60, "O 2p": 38, "Sr 4d": 1, "the rest": 1}, "shares_of_the_lowest_empty_state_percent": {"Rh 4d": 60, "Nb 4d": 17, "O 2p": 7, "Sr 4d": 1, "the rest": 14}}, "structure": {"cell": {"a": 5.567, "b": 12.711, "c": 5.559}, "sites": [["Sr", "4i", 0, 0.3524, 0], ["Sr", "4j", 0, 0.1453, 0.5], ["Rh", "2a", 0, 0, 0], ["Nb", "2c", 0.5, 0, 0.5], ["O", "4i", 0, 0.1641, 0], ["O", "4j", 0, 0.3395, 0.5], ["O", "8o", 0.2527, 0, 0.2535]], "relaxed_in": "r²SCAN", "starting_structure": "a guess, made by putting other elements into another crystal's structure, and relaxing or resizing it with learned potentials"}, "ground_state": {"method": "r²SCAN", "program": "our DFT code", "energy_above_hull_meV_per_atom": 0, "magnetic_order": "none"}, "run_times": {"this_property": ["Our DFT code, r²SCAN single point with density of states, 2 runs (14 atoms, 5×5×5 k-mesh, 1,210-point k-mesh for the density of states): 18 to 27 s each on 16 vCPUs (AMD EPYC).", "Of these, the runs added for the analysis of the shells (methods run: r²SCAN) used 4.8 vCPU-minutes.", "Of these, the runs added for the analysis of the band edges (methods run: r²SCAN) used 7.2 vCPU-minutes.", "A calculation may also rest on runs that weren't added for it."]}}